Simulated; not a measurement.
{"reaction": "NbHCp2 + N2H4 → NbH(NH2)2Cp2", "what": "Oxidative addition in the gas: the metal inserts into the N–NH2 bond of N2H4.", "abbreviations": {"Cp": "cyclopentadienyl, C5H5"}, "about": "One reaction of two uncharged molecules in the gas. The first is a precursor for atomic layer or chemical vapour deposition, a fragment of one or the product of its earlier exchanges, and the other a co-reactant, etchant, by-product or radical that it may meet. Such reactions run where doses overlap, and are only analogues of those on a surface. The reaction was listed by rule, so the same pair may react faster in another way, and its molecules may never have been made. Each is taken as a monomer, though some, such as BH3 and many of Al's, dimerise. Formulas show which atoms are joined, and no multiple bonds.", "method": {"program": "PySCF 2.15.1, in Gaussian basis sets with density fitting. Elements beyond Kr have scalar-relativistic core potentials, and lighter ones no relativity.", "search": "The learned potential OrbMol-v2 searched each molecule's shapes, conformers and spins. It sought the path from random guesses with the bonds half made, and by drawing the free molecules together, and followed each saddle down on both sides. Isomers of one complex are taken to interconvert freely.", "structures": "The lowest few forms of each molecule and the lowest path's saddles were relaxed in ωB97X-D3(BJ), in def2-TZVP with def2-SVP on C and H. So were that path's intermediates, and the reactants' complex and the deepest one where the potential binds them by over 34 kJ/mol, in one whole spin. That functional also gave the harmonic vibrations (by finite differences), the dipoles, the Mayer bond orders and the Hirshfeld charges, whose free atoms are spherical, spin-restricted Hartree–Fock ones.", "energies": "Single points on those structures in def2-TZVPD, with no counterpoise correction. ωB97M-V is the main method, and each molecule has the spin that is lowest in it. Open shells are unrestricted, and so is a singlet saddle, pair's complex or molecule with a partly filled d shell, where ωB97X-D3(BJ) finds that lower. Those states were tested for stability only in that functional, from which the others start. The d⁰ molecules of Cr, Ru and Os were tested too, unless a doubt says otherwise, but are taken as open shells only where all four functionals prefer that by 8 kJ/mol or more, since exact exchange favours it. Other singlet molecules are restricted and untested. r²SCAN has no exact exchange, and usually puts barriers too low. Spin–orbit coupling is left out, but for the levels of free O, OH and halogen atoms, which are from separate first-order PBE0 runs in our DFT code.", "thermal_terms": "Ideal gases at 1 bar, of rigid rotors with unscaled harmonic vibrations, each in one conformer. The entropy of modes under about 100 cm⁻¹ is damped by Grimme's formula. All the methods share these terms."}, "known_errors": ["Against measurements on small molecules, ωB97M-V missed three of our five marks. Its reaction enthalpies are off by 7 kJ/mol on average (8%) in 27 cases with no transition metal, which passed, and by 20 (24%) in 14 with one, which missed. Its 16 rates of abstraction are off threefold on average, which passed. Its 12 other rates are off twentyfold, and their changes between like cases by 106%, which missed. The worst are its only two of transition metals: Ti(NMe2)4 with NH3 is ten million times too slow, for no known reason, and Fe(CO)4 with H2, which changes spin, 20,000 times too fast. Its 20 activation energies are off by 7 kJ/mol (42%), which missed. In that order CCSD(T), which lacks that Ti case, is off by 6%, 16%, elevenfold, eightfold and 21%. Four more cases have no calculated rate. Nearly all the rates are of silanes and germanes, and none is of Mo, W, Ru, Rh or Ir, nor of an exchange between centres, a silylation, an addition to an oxo or a transfer of O.", "In 47 random cases with a rate, most of them small, a separate search from other random starts gave one over ten times higher in 1 (2%), by 300,000 times, and over ten times lower in 2.", "DFT refines only the potential's lowest saddle for a stage, unless that fails. "], "molecules": {"NbHCp2": {"spin": "triplet", "other_spins_over_it_kJ_mol": {"singlet, as one determinant that mixes spins (⟨S²⟩ is 1.00 in ωB97M-V), so the pure spin's gap can be twice this": {"ωB97M-V": 26.4, "PW6B95-D3(BJ)": 23.9, "PBE0-D3(BJ)": 23.8, "r²SCAN-D4": 21.6}}, "charges_e": ["Nb +0.39"], "dipole_D": 1.77, "symmetry_number": 2}, "N2H4": {"spin": "singlet", "reacting_bonds": ["N–N 1.42 Å, order 1.08"], "charges_e": ["N -0.23"], "dipole_D": 2.04, "symmetry_number": 2}, "NbH(NH2)2Cp2": {"spin": "singlet", "reacting_bonds": ["Nb–N 2.15 Å, order 0.96", "Nb–N 2.05 Å, order 1.13"], "charges_e": ["Nb +0.65"], "dipole_D": 1.7, "symmetry_number": 1}}, "the_parted_bond_in_the_product": "N–N 2.60 Å, order 0.00", "reaction_enthalpy_at_298_K_kJ_mol": {"ωB97M-V": -179.3, "PW6B95-D3(BJ)": -196.3, "PBE0-D3(BJ)": -178.6, "r²SCAN-D4": -212.0, "range": "33.4 kJ/mol, 17% of their mean size", "signs": "agree"}, "of_which_zero_point_kJ_mol": 7.0, "reaction_entropy_at_298_K_J_mol_K": -184.2, "ωB97M-V_reaction_free_energy_at_1_bar_kJ_mol": {"100 °C": -110.6, "200 °C": -92.7, "300 °C": -75.2, "400 °C": -58.0}, "paths": [{"whole_spin": "singlet", "tries": 312, "path": "None was found, which doesn't show that the reaction is slow."}, {"whole_spin": "triplet", "tries": 348, "path": "None was found, which doesn't show that the reaction is slow.", "lowest_complexes_found": [{"what": "the reactants' complex", "enthalpy_over_the_free_reactants_at_298_K_kJ_mol": {"ωB97M-V": -19.8, "PW6B95-D3(BJ)": -20.3, "PBE0-D3(BJ)": -19.4, "r²SCAN-D4": -18.5, "range": "1.8 kJ/mol, 9% of their mean size", "signs": "agree"}, "entropy_at_298_K_J_mol_K": -130.9, "parting": ["N–N 1.43 Å, order 1.11"], "forming": ["Nb–N 3.96 Å, order 0.00", "Nb–N 3.75 Å, order 0.03"], "charge_on_the_first_reactants_atoms_e": 0.04, "spin_on_them": 1.96}]}], "run_times": ["search over shapes, conformers and spins, with the learned potential OrbMol-v2, 2 runs (6 to 22 atoms): 16 to 306 s each on 4 vCPUs (AMD EPYC).", "ωB97X-D3(BJ) relaxations and vibrations, and single points in four functionals, in PySCF (22 atoms): 5,531 s on 8 vCPUs (AMD EPYC).", "ωB97X-D3(BJ) relaxations and vibrations, and single points in four functionals, in PySCF (6 atoms): 35 s on 4 vCPUs (AMD EPYC).", "search over shapes, conformers and spins, with the learned potential OrbMol-v2 (28 atoms): 221 s on 16 vCPUs (AMD EPYC).", "ωB97X-D3(BJ) relaxations and vibrations, and single points in four functionals, in PySCF (28 atoms): 2,984 s on 16 vCPUs (AMD EPYC).", "search for a reaction's path, with the learned potential OrbMol-v2, 4 runs (28 atoms): 1,972 to 3,559 s each on 16 vCPUs (AMD EPYC).", "ωB97X-D3(BJ) relaxation of a complex, its vibrations, and single points in four functionals, in PySCF (28 atoms): 4,452 s on 16 vCPUs (AMD EPYC)."]}